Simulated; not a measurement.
{"property": "how strain changes a point defect's energies", "host": "wurtzite GaN", "formula": "GaN", "defect": "Ge on a site of Ga paired with a vacancy of N", "symbol": "Ge_Ga–v_N", "method": "Plane-wave PAW DFT, in a supercell of 300 sites with one k-point at Γ, Gaussian smearing of 0.01 eV and no symmetry, at 0 K and without vibrations, dispersion or spin–orbit coupling. Each charge starts from its own lowest site, structure and spin, which a search of many sites, rebonded shapes and random moves had found in r²SCAN and HSE06, without strain and with an older build. HSE06 relaxed the atoms to 0.005 eV/Å without strain, and to 0.01 at each strain of the series. DD-r²SCAN and r²SCAN each moved the atoms again, without strain. Each method has its own lattice and elastic constants, and its cutoff's middle is 510 eV in HSE06, 570 eV in DD-r²SCAN and 570 eV in r²SCAN. DD-r²SCAN is a dielectric-dependent global hybrid on r²SCAN, whose 18.4% of exact exchange is the inverse of r²SCAN's optical permittivity. G₀W₀ gives only the slope of the host's gap, on r²SCAN's orbitals and lattice and among 6×6×2 k-points, and warned that its gap or screening isn't converged. Each relaxed cell was searched for lower electronic states, with an open shell's net spin held. A strained one starts from the unstrained structure and magnetic order, so another form may come lower under strain. Dipoles come from the stress less the perfect supercell's, averaged over the defect's own symmetry. Charged formation energies have Kumagai and Oba's correction, with r²SCAN's static permittivity and its slope in the strain. Their dipoles take the band edge's own slope, in place of the program's estimated offset.", "known_error": "Against measurements, and as a share of their mean size, HSE06 missed the volumes of 12 dopants in Si, Ge, GaAs and diamond by 20% on average, the pressure shifts of 16 levels in Si, Ge, GaAs and InP by 19%, and the traceless dipoles of 6 defects in Si and diamond by 26%, with every clear sign right. Most of those levels' shifts are largely the band's own. No other host was checked, and so no oxide or nitride.", "definitions": "Strain and stress are positive in tension. The conventional cell's a lies along x and its b in the plane of x and y, and tensors are listed as xx, yy, zz, yz, xz and xy. The elastic dipole is minus the formation energy's slope in the strain, with the atoms' chemical potentials fixed. The relaxation volume is that energy's slope in the pressure, where 1 Å³ is 6.24 meV/GPa. It's the crystal's change of volume at a fixed number of sites. An atom's listed neighbours are only its nearest, and may leave out bonds that are over about a tenth longer. So these volumes and the series leave out the new site that a vacancy's atom may take elsewhere, which its formation volume and enthalpy would include. A charged defect's values depend on where its electrons go, and have the Fermi level tied to the valence band's top unless they name the conduction band. Where a strain splits either edge, dipoles and slopes take its mean, while the series takes the highest valence state and the lowest conduction one. Under biaxial strain the crystal is a film on the named plane with a free face, and under uniaxial stress a bar along the named direction with free sides, both by linear elasticity. Slopes are for the printed orientation under each equivalent plane or direction. The series takes at each sign the one that lowers the energy most, as if the defect could turn. Each charge is oriented and turned by itself, so the difference of two charges' printed slopes needn't be a level's. The values hold only for the printed form and its copies under the host's symmetry. Any form on an unlike site or along an unlike bond (basal instead of along c, or the reverse) wasn't strained, though it can lie close in energy and have slopes of the other sign.", "notes": ["At the charge +2: In the search this pair lay above its separated parts at every Fermi level, so it isn't bound, and would last only while they can't move."], "host_crystal": {"space_group": "P6_3mc", "a_b_c_Å": {"HSE06": [3.185, 3.185, 5.178], "DD-r²SCAN": [3.171, 3.171, 5.157], "r²SCAN": [3.184, 3.184, 5.184]}, "volume_per_atom_Å3": {"HSE06": 11.37, "DD-r²SCAN": 11.23, "r²SCAN": 11.38}, "bulk_modulus_GPa": {"HSE06": 199, "DD-r²SCAN": 209, "r²SCAN": 196}, "elastic_constants_in_HSE06_GPa": {"C11": 368, "C12": 134, "C13": 96, "C33": 402, "C44": 101, "C66": 117}, "band_gap_eV": {"HSE06": 3.22, "DD-r²SCAN": 3.81, "r²SCAN": 2.37}, "gap_under_pressure_meV_per_GPa": {"HSE06": 38.6, "DD-r²SCAN": 37.6, "r²SCAN": 35.7, "G₀W₀": 46.2}, "dipole_to_add_per_unit_charge_for_the_conduction_band_in_HSE06_eV": [5.9, 5.9, 11.2, 0.0, 0.0, 0.0]}, "states": [{"charge": 2, "net_spin_μB": 0, "structure_in_HSE06": {"point_group_within_0.1_Å": "m", "in_words": "One Ge has 3 N at 1.91 to 1.92 Å, and lies on a site of Ga, which in the perfect crystal has 4 neighbours at a mean 1.95 Å. A site of N, which in the perfect crystal has 4 neighbours at a mean 1.95 Å, is empty, with 1 Ge at 1.82 Å and 3 Ga at 2.11 to 2.20 Å from its middle.", "nearest_atoms_Å": ["Ge 0.74 0.43 0.30", "N 2.36 -0.40 -0.28", "N 0.84 2.25 -0.28", "N 0.84 0.48 2.22", "Ga -2.46 0.58 0.40", "Ga -0.72 -2.42 0.40", "Ga -0.73 -0.42 -2.50"]}, "Bader_charges_and_volumes_in_HSE06": "Ge +1.23 e and 15.5 Å³; the perfect host's Ga +1.69 e and 9.1 Å³; the perfect host's N -1.69 e and 13.7 Å³", "elastic_dipole_eV": {"HSE06": [2.8, 3.4, -1.2, -0.2, -0.3, -0.5], "DD-r²SCAN": [2.8, 3.5, -1.4, -0.2, -0.3, -0.5], "r²SCAN": [3.5, 4.0, -1.0, -0.2, -0.3, -0.5]}, "relaxation_volume_Å3": {"HSE06": 1.3, "DD-r²SCAN": 1.3, "r²SCAN": 1.8}, "relaxation_volume_with_the_Fermi_level_at_the_conduction_band_Å3": {"HSE06": 13.7, "DD-r²SCAN": 13.3, "r²SCAN": 13.2}, "slopes_of_the_formation_energy": {"meV_per_%_of_biaxial_strain": {"(0 0 1)": {"HSE06": -68, "DD-r²SCAN": -70, "r²SCAN": -80}}, "meV_per_%_of_strain_under_uniaxial_stress": {"[1 0 0], [1 1 0]": {"HSE06": -19, "DD-r²SCAN": -19, "r²SCAN": -23}, "[0 1 0]": {"HSE06": -31, "DD-r²SCAN": -32, "r²SCAN": -34}}}}, {"charge": 1, "net_spin_μB": 1, "structure_in_HSE06": {"point_group_within_0.04_Å": "3m", "in_words": "One Ge has 3 N at 1.92 Å, and lies on a site of Ga, which in the perfect crystal has 4 neighbours at a mean 1.95 Å. A site of N, which in the perfect crystal has 4 neighbours at a mean 1.95 Å, is empty, with 1 Ge at 1.93 Å and 3 Ga at 1.94 Å from its middle. The largest moments, in μB, are 0.28 on Ge.", "nearest_atoms_Å": ["Ge 0.00 0.00 -0.97", "N 1.55 -0.90 -1.65", "N 0.00 1.79 -1.65", "N -1.55 -0.90 -1.65", "Ga 1.57 -0.91 1.66", "Ga 0.00 1.81 1.66", "Ga -1.57 -0.91 1.66"]}, "Bader_charges_and_volumes_in_HSE06": "Ge +1.29 e and 14.1 Å³", "elastic_dipole_eV": {"HSE06": [-3.9, -3.9, 5.4, 0.0, 0.0, 0.0], "DD-r²SCAN": [-4.4, -4.4, 5.5, 0.0, 0.0, 0.0], "r²SCAN": [-3.5, -3.5, 5.5, 0.0, 0.0, 0.0]}, "relaxation_volume_Å3": {"HSE06": -0.6, "DD-r²SCAN": -0.8, "r²SCAN": -0.4}, "relaxation_volume_with_the_Fermi_level_at_the_conduction_band_Å3": {"HSE06": 5.6, "DD-r²SCAN": 5.2, "r²SCAN": 5.3}, "slopes_of_the_formation_energy": {"meV_per_%_of_biaxial_strain": {"(0 0 1)": {"HSE06": 104, "DD-r²SCAN": 114, "r²SCAN": 96}}, "meV_per_%_of_strain_under_uniaxial_stress": {"[1 0 0], [1 1 0], [0 1 0]": {"HSE06": 35, "DD-r²SCAN": 38, "r²SCAN": 32}}}}, {"charge": 0, "net_spin_μB": 0, "structure_in_HSE06": {"point_group_within_0.1_Å": "3m", "in_words": "One Ge has 3 N at 1.98 Å, and lies on a site of Ga, which in the perfect crystal has 4 neighbours at a mean 1.95 Å. A site of N, which in the perfect crystal has 4 neighbours at a mean 1.95 Å, is empty, with 3 Ga at 1.85 Å and 1 Ge at 1.91 Å from its middle.", "nearest_atoms_Å": ["Ge 0.00 0.00 -0.95", "Ga 1.48 -0.85 1.68", "Ga 0.00 1.70 1.68", "Ga -1.47 -0.85 1.68", "N 1.58 -0.91 -1.72", "N 0.00 1.82 -1.72", "N -1.58 -0.91 -1.73"]}, "Bader_charges_and_volumes_in_HSE06": "Ge +1.06 e and 14.9 Å³", "elastic_dipole_eV": {"HSE06": [-8.8, -8.8, 14.2, 0.0, 0.0, 0.0], "DD-r²SCAN": [-9.5, -9.5, 14.6, 0.0, 0.0, 0.0], "r²SCAN": [-8.6, -8.6, 14.0, 0.0, 0.0, 0.0]}, "relaxation_volume_Å3": {"HSE06": -0.8, "DD-r²SCAN": -1.1, "r²SCAN": -0.9}, "slopes_of_the_formation_energy": {"meV_per_%_of_biaxial_strain": {"(0 0 1)": {"HSE06": 244, "DD-r²SCAN": 261, "r²SCAN": 237}}, "meV_per_%_of_strain_under_uniaxial_stress": {"[1 0 0], [1 1 0], [0 1 0]": {"HSE06": 83, "DD-r²SCAN": 88, "r²SCAN": 80}}}}], "levels": [{"transition": "(+2/+1)", "notes": ["These charges' lowest forms are different centres, on unlike sites, along unlike axes or with their parts exchanged. So this level and its shifts hold only if the defect can move from one to the other."], "above_the_valence_band_eV": {"HSE06": 2.2, "DD-r²SCAN": 2.36, "r²SCAN": 1.54}, "growth_of_its_distance_from_the_valence_band_meV_per_GPa": {"HSE06": -12, "DD-r²SCAN": -13, "r²SCAN": -14}, "growth_of_its_distance_from_the_conduction_band_meV_per_GPa": {"HSE06": 51, "DD-r²SCAN": 50, "r²SCAN": 49}}, {"transition": "(+1/0)", "above_the_valence_band_eV": {"HSE06": 2.49, "DD-r²SCAN": 2.79, "r²SCAN": 1.93}, "growth_of_its_distance_from_the_valence_band_meV_per_GPa": {"HSE06": -1, "DD-r²SCAN": -2, "r²SCAN": -3}, "growth_of_its_distance_from_the_conduction_band_meV_per_GPa": {"HSE06": 40, "DD-r²SCAN": 39, "r²SCAN": 38}}], "agreement_of_the_methods": "Each of the defect's volumes and slopes has 3 methods. Of the 15 that aren't close to zero, they agree on every sign, and their range is a median 11% of the largest size. They agree on the order of the charges' volumes.", "series_in_HSE06": {"hydrostatic_pressure": {"volume_change_%": [-1.5, 0.0, 1.5], "pressure_GPa": [3.09, 0.0, -2.88], "band_gap_eV": [3.341, 3.225, 3.11], "charge_+2": {"change_in_formation_energy_meV": [18, 0, -31], "the_same_at_the_conduction_band_meV": [250, 0, -261], "mean_distance_from_Ge_to_its_3_nearest_N_Å": [1.902, 1.913, 1.924], "mean_distance_from_an_empty_site_of_N_to_its_neighbours_Å": [2.03, 2.058, 2.086]}, "charge_+1": {"change_in_formation_energy_meV": [-19, 0, 5], "the_same_at_the_conduction_band_meV": [97, 0, -110], "mean_distance_from_Ge_to_its_3_nearest_N_Å": [1.909, 1.92, 1.931], "mean_distance_from_an_empty_site_of_N_to_its_neighbours_Å": [1.916, 1.94, 1.963]}, "charge_0": {"change_in_formation_energy_meV": [-23, 0, 8], "mean_distance_from_Ge_to_its_3_nearest_N_Å": [1.964, 1.977, 1.99], "mean_distance_from_an_empty_site_of_N_to_its_neighbours_Å": [1.843, 1.864, 1.886]}, "(+2/+1)_between_different_centres_above_the_valence_band_eV": [2.166, 2.203, 2.239], "(+1/0)_above_the_valence_band_eV": [2.491, 2.495, 2.498]}, "biaxial_strain_on_(0 0 1)": {"strain_%": [-2.0, -1.0, 0.0, 1.0, 2.0], "stress_GPa": [-9.77, -4.71, 0.0, 4.37, 8.4], "volume_change_per_unit_strain": 1.52, "band_gap_eV": [3.321, 3.282, 3.225, 3.094, 2.944], "rise_of_the_valence_top_beyond_its_mean_slope_meV": [15, 4, 0, 62, 137], "charge_+2": {"change_in_formation_energy_meV": [101, 60, 0, 39, 73], "the_same_at_the_conduction_band_meV": [293, 174, 0, -223, -489], "mean_distance_from_Ge_to_its_3_nearest_N_Å": [1.893, 1.903, 1.913, 1.923, 1.933], "mean_distance_from_an_empty_site_of_N_to_its_neighbours_Å": [2.008, 2.032, 2.058, 2.084, 2.111]}, "charge_+1": {"change_in_formation_energy_meV": [-267, -119, 0, 147, 268], "the_same_at_the_conduction_band_meV": [-171, -62, 0, 16, -13], "mean_distance_from_Ge_to_its_3_nearest_N_Å": [1.888, 1.903, 1.92, 1.939, 1.959], "mean_distance_from_an_empty_site_of_N_to_its_neighbours_Å": [1.891, 1.914, 1.94, 1.967, 1.996]}, "charge_0": {"change_in_formation_energy_meV": [-568, -265, 0, 221, 393], "mean_distance_from_Ge_to_its_3_nearest_N_Å": [1.942, 1.959, 1.977, 1.998, 2.024], "mean_distance_from_an_empty_site_of_N_to_its_neighbours_Å": [1.824, 1.843, 1.864, 1.889, 1.917]}, "(+2/+1)_between_different_centres_above_the_valence_band_eV": [1.835, 2.023, 2.203, 2.311, 2.398], "(+1/0)_above_the_valence_band_eV": [2.194, 2.35, 2.495, 2.569, 2.62]}, "uniaxial_stress_along_[1 0 0]_unless_another_is_named": {"strain_%": [-1.0, 0.0, 1.0], "stress_GPa": [-3.15, 0.0, 3.02], "volume_change_per_unit_strain": 0.52, "band_gap_eV": [3.206, 3.225, 3.166], "rise_of_the_valence_top_beyond_its_mean_slope_meV": [39, 0, 36], "charge_+2": {"direction": ["[1 0 0]", null, "[0 1 0]"], "change_in_formation_energy_meV": [91, 0, 36], "the_same_at_the_conduction_band_meV": [53, 0, -82], "mean_distance_from_Ge_to_its_3_nearest_N_Å": [1.911, 1.913, 1.919], "mean_distance_from_an_empty_site_of_N_to_its_neighbours_Å": [2.049, 2.058, 2.067]}, "charge_+1": {"change_in_formation_energy_meV": [-2, 0, 65], "the_same_at_the_conduction_band_meV": [-21, 0, 6], "mean_distance_from_Ge_to_its_3_nearest_N_Å": [1.914, 1.92, 1.926], "mean_distance_from_an_empty_site_of_N_to_its_neighbours_Å": [1.93, 1.94, 1.949]}, "charge_0": {"change_in_formation_energy_meV": [-89, 0, 76], "mean_distance_from_Ge_to_its_3_nearest_N_Å": [1.971, 1.977, 1.984], "mean_distance_from_an_empty_site_of_N_to_its_neighbours_Å": [1.857, 1.864, 1.873]}, "(+2/+1)_between_different_centres_above_the_valence_band_eV": [2.11, 2.203, 2.232], "(+1/0)_above_the_valence_band_eV": [2.408, 2.495, 2.506]}}, "run_times": ["HSE06 relaxation and search for lower states of the perfect supercell, in the DFT code (300 atoms): 44 s on one H100.", "HSE06 relaxation and search for lower states, in the DFT code, 3 runs (299 atoms): 51 to 64 s each on one H100.", "HSE06 relaxations and searches for lower states under strain of the perfect supercell, in the DFT code, 4 runs (300 atoms): 83 to 145 s each on one H200.", "HSE06 relaxations and searches for lower states under strain, in the DFT code, 3 runs (299 atoms): 306 to 408 s each on one H100.", "DD-r²SCAN relaxation and search for lower states of the perfect supercell, in the DFT code (300 atoms): 58 s on one H200.", "DD-r²SCAN relaxation and search for lower states, in the DFT code, 3 runs (299 atoms): 65 to 76 s each on one H100.", "r²SCAN relaxation and search for lower states of the perfect supercell, in the DFT code (300 atoms): 103 s on 32 vCPUs (AMD EPYC).", "r²SCAN relaxation and search for lower states, in the DFT code, 3 runs (299 atoms): 159 to 240 s each on 32 vCPUs (AMD EPYC, Intel Xeon)."]}